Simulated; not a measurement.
{"formula": "Ba3Cu2", "space_group": "P-3m1", "property": "plasma frequency and Fermi velocity", "method": {"name": "r²SCAN", "program": "The DFT code and BoltzTraP2 26.3.1", "known_error": "In our tests on 28 metals, its plasma frequencies missed the measured ones by 13% in the median and were mostly too high, most of all in the magnets Fe and FeSn, at 1.7 and 2.6 times the measured."}, "notes": ["BoltzTraP2 interpolated the bands from 885 irreducible k-points. The sums over the Fermi surface are at 300 K, without spin–orbit coupling. The plasma frequency is Drude's, unscreened. All electrons are taken to have one mean free path λ, which isn't calculated. Correlations that make electrons heavier are left out."], "values": {"plasma_frequency_eV": 3.17, "rms_fermi_velocity_1e5_m_per_s": 4.57, "resistivity_times_mean_free_path_1e-16_ohm_m2": 22.7, "lowest_plasma_frequency_eV": 3.17, "highest_plasma_frequency_eV": 3.18, "resistivity_times_mean_free_path_along_best_axis_1e-16_ohm_m2": 22.0, "resistivity_times_mean_free_path_along_worst_axis_1e-16_ohm_m2": 23.1}, "structure": {"cell": {"a": 5.542, "c": 6.829}, "sites": [["Ba", "1a", 0, 0, 0], ["Ba", "2d", "1/3", "2/3", 0.3241], ["Cu", "2d", "1/3", "2/3", 0.8287]], "relaxed_in": "r²SCAN", "starting_structure": "a guess, made by putting other elements into a known structure and scaling its cell"}, "ground_state": {"method": "r²SCAN", "program": "dft", "energy_above_hull_meV_per_atom": 113, "magnetic_order": "none"}, "notes_on_the_results": {"notes": ["The plasma frequency is 3.17 eV in the ab plane and 3.18 along c, with a root mean square of 3.17. On their own k-mesh, these sums have 0.67 states per eV and atom at the Fermi level.", "The resistivity times λ is 23.1 × 10⁻¹⁶ Ω m² in the ab plane and 22.0 along c, with a harmonic mean of 22.7.", "The remaining notes are on the crystal's structure and ground state.", "Another structure of this formula, one built by analogy with a form of Ba₃Ag₂, in space group R-3, lies 42 meV per atom below the crystal."]}, "run_times": {"this_property": ["r²SCAN single point with band energies, 2 runs (5 atoms, 288 k-points): 12 s (bands at 60 k-points) and 18 s (bands at 131 k-points) on 4 vCPUs (AMD EPYC).", "r²SCAN single point with band energies, 5 runs (5 atoms, 288 k-points): from 10 s (bands at 394 k-points) to 17 s (bands at 885 k-points) on 16 vCPUs (AMD EPYC), summing to 65 s.", "BoltzTraP2, band interpolation and Boltzmann transport, 4 runs (5 atoms): from 4 s (4 bands, 60 irreducible k-points) to 9 s (5 bands, 885 irreducible k-points) on 4 vCPUs (AMD EPYC), summing to 22 s.", "Together these used 21 vCPU-minutes."]}}